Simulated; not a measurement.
{"property": "how strain changes a point defect's energies", "host": "α-quartz", "formula": "SiO2", "defect": "Hf on a site of Si", "symbol": "Hf_Si", "method": "Plane-wave PAW DFT, in a supercell of 144 sites with one k-point away from Γ, Gaussian smearing of 0.01 eV and no symmetry, at 0 K and without vibrations, dispersion or spin–orbit coupling. Each charge starts from its own lowest site, structure and spin, which a search of many sites, rebonded shapes and random moves had found in r²SCAN and HSE06, without strain and with an older build. HSE06 relaxed the atoms to 0.005 eV/Å without strain, and to 0.01 at each strain of the series. DD-r²SCAN and r²SCAN each moved the atoms again, without strain. Each method has its own lattice and elastic constants, and its cutoff's middle is 510 eV in HSE06, 570 eV in DD-r²SCAN and 570 eV in r²SCAN. DD-r²SCAN is a dielectric-dependent global hybrid on r²SCAN, whose 41.7% of exact exchange is the inverse of r²SCAN's optical permittivity. G₀W₀ gives only the slope of the host's gap, on r²SCAN's orbitals and lattice and among 4×4×2 k-points, and warned that its gap or screening isn't converged. Each relaxed cell was searched for lower electronic states. A strained one starts from the unstrained structure and magnetic order, so another form may come lower under strain. Dipoles come from the stress less the perfect supercell's, averaged over the defect's own symmetry.", "known_error": "Against measurements, and as a share of their mean size, HSE06 missed the volumes of 12 dopants in Si, Ge, GaAs and diamond by 20% on average, the pressure shifts of 16 levels in Si, Ge, GaAs and InP by 19%, and the traceless dipoles of 6 defects in Si and diamond by 26%, with every clear sign right. Most of those levels' shifts are largely the band's own. No other host was checked, and so no oxide or nitride.", "definitions": "Strain and stress are positive in tension. The conventional cell's a lies along x and its b in the plane of x and y, and tensors are listed as xx, yy, zz, yz, xz and xy. The elastic dipole is minus the formation energy's slope in the strain, with the atoms' chemical potentials fixed. The relaxation volume is that energy's slope in the pressure, where 1 Å³ is 6.24 meV/GPa. It's the crystal's change of volume at a fixed number of sites. An atom's listed neighbours are only its nearest, and may leave out bonds that are over about a tenth longer. Under biaxial strain the crystal is a film on the named plane with a free face, and under uniaxial stress a bar along the named direction with free sides, both by linear elasticity. Slopes are for the printed orientation under each equivalent plane or direction. The series takes at each sign the one that lowers the energy most, as if the defect could turn. The values hold only for the printed form and its copies under the host's symmetry. Any form on an unlike site or along an unlike bond wasn't strained, though it can lie close in energy and have slopes of the other sign.", "notes": ["In this host relaxation volumes, and the slopes that follow from them, can depend on the supercell's size. In r²SCAN a larger supercell changed 5 of 14 tested states' relaxation volumes in this host by 12 to 26%."], "host_crystal": {"space_group": "P3_221", "a_b_c_Å": {"HSE06": [4.982, 4.982, 5.467], "DD-r²SCAN": [4.904, 4.904, 5.392], "r²SCAN": [4.919, 4.919, 5.416]}, "volume_per_atom_Å3": {"HSE06": 13.06, "DD-r²SCAN": 12.48, "r²SCAN": 12.61}, "bulk_modulus_GPa": {"HSE06": 32, "DD-r²SCAN": 36, "r²SCAN": 38}, "elastic_constants_in_HSE06_GPa": {"C11": 87, "C12": -3, "C13": 7, "C14": 20, "C24": -20, "C33": 94, "C44": 55, "C56": 20, "C66": 45}, "band_gap_eV": {"HSE06": 7.7, "DD-r²SCAN": 10.63, "r²SCAN": 6.61}, "gap_under_pressure_meV_per_GPa": {"HSE06": 105.0, "DD-r²SCAN": 129.0, "r²SCAN": 93.1, "G₀W₀": 77.2}}, "states": [{"charge": 0, "net_spin_μB": 0, "structure_in_HSE06": {"point_group_within_0.1_Å": "2", "in_words": "One Hf has 4 O at 1.92 Å, and lies 0.20 Å from a site of Si, which in the perfect crystal has 4 neighbours at a mean 1.61 Å. The host's other largest moves are O by 0.45 Å, O by 0.44 Å, O by 0.35 Å and O by 0.33 Å.", "nearest_atoms_Å": ["Hf 0.00 0.00 0.00", "O -1.06 1.38 0.80", "O -1.12 -1.36 -0.76", "O 1.16 -0.76 1.33", "O 1.14 0.74 -1.36", "O -1.92 -2.06 -3.14", "O -1.90 2.06 3.17"]}, "Bader_charges_and_volumes_in_HSE06": "Hf +2.73 e and 12.3 Å³; the perfect host's O -1.68 e and 18.2 Å³; the perfect host's Si +3.35 e and 2.7 Å³", "elastic_dipole_eV": {"HSE06": [-0.2, 9.6, 4.6, 0.5, 0.0, 0.0], "DD-r²SCAN": [0.0, 10.3, 5.1, 0.5, 0.0, 0.0], "r²SCAN": [0.5, 9.8, 5.2, 0.6, 0.0, 0.0]}, "relaxation_volume_Å3": {"HSE06": 23.5, "DD-r²SCAN": 22.9, "r²SCAN": 21.7}, "slopes_of_the_formation_energy": {"meV_per_%_of_biaxial_strain": {"(0 0 1)": {"HSE06": -88, "DD-r²SCAN": -95, "r²SCAN": -91}}, "meV_per_%_of_strain_under_uniaxial_stress": {"[1 0 0]": {"HSE06": 11, "DD-r²SCAN": 20, "r²SCAN": 19}, "[1 1 0], [0 1 0]": {"HSE06": -69, "DD-r²SCAN": -71, "r²SCAN": -66}}}}], "agreement_of_the_methods": "Each of the defect's volumes and slopes has 3 methods. Of the 4 that aren't close to zero, they agree on every sign, and their range is a median 8% of the largest size. With r²SCAN in a supercell of 288 sites with its own shape and k-point, the relaxation volume of the charge 0 is 23.0 Å³ against 21.7, which differs by 11% of the host's volume per atom. Its dipole's components change by up to 0.5 eV and its principal values by 0.5, of at most 9.9.", "series_in_HSE06": {"hydrostatic_pressure": {"volume_change_%": [-1.5, 0.0, 1.5], "pressure_GPa": [0.52, 0.0, -0.45], "band_gap_eV": [7.754, 7.702, 7.649], "charge_0": {"change_in_formation_energy_meV": [72, 0, -68], "mean_distance_from_Hf_to_its_4_nearest_O_Å": [1.92, 1.92, 1.921]}}, "biaxial_strain_on_(0 0 1)": {"strain_%": [-2.0, -1.0, 0.0, 1.0, 2.0], "stress_GPa": [-1.82, -0.88, 0.0, 0.78, 1.53], "volume_change_per_unit_strain": 1.85, "band_gap_eV": [7.834, 7.768, 7.702, 7.633, 7.55], "charge_0": {"change_in_formation_energy_meV": [182, 90, 0, -85, -164], "mean_distance_from_Hf_to_its_4_nearest_O_Å": [1.919, 1.92, 1.92, 1.921, 1.921]}}, "uniaxial_stress_along_[1 0 0]_unless_another_is_named": {"strain_%": [-1.0, 0.0, 1.0], "stress_GPa": [-0.8, 0.0, 0.8], "volume_change_per_unit_strain": 0.89, "band_gap_eV": [7.733, 7.702, 7.657], "charge_0": {"direction": ["[1 0 0]", null, "[1 1 0]"], "change_in_formation_energy_meV": [-11, 0, -70], "mean_distance_from_Hf_to_its_4_nearest_O_Å": [1.921, 1.92, 1.921]}}}, "run_times": ["HSE06 relaxation and search for lower states of the perfect supercell, in the DFT code (144 atoms): 24 s on one H200.", "HSE06 relaxation and search for lower states, in the DFT code (144 atoms): 24 s on one H200.", "HSE06 relaxations and searches for lower states under strain of the perfect supercell, in the DFT code, 2 runs (144 atoms): 36 to 37 s each on one H100.", "HSE06 relaxations and searches for lower states under strain of the perfect supercell, in the DFT code, 2 runs (144 atoms): 39 to 68 s each on one H200.", "HSE06 relaxations and searches for lower states under strain, in the DFT code (144 atoms): 127 s on one H200.", "DD-r²SCAN relaxation and search for lower states of the perfect supercell, in the DFT code (144 atoms): 47 s on one H200.", "DD-r²SCAN relaxation and search for lower states, in the DFT code (144 atoms): 38 s on one H200.", "r²SCAN relaxation and search for lower states of the perfect supercell, in the DFT code (144 atoms): 97 s on 8 vCPUs (AMD EPYC).", "r²SCAN relaxation and search for lower states, in the DFT code (144 atoms): 173 s on 8 vCPUs (Intel Xeon).", "r²SCAN relaxation and search for lower states of the perfect supercell, in the DFT code (288 atoms): 246 s on 16 vCPUs (AMD EPYC).", "r²SCAN relaxation and search for lower states, in the DFT code (288 atoms): 313 s on 16 vCPUs (Intel Xeon)."]}